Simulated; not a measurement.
{"material": "F-43m TiNiSn(110) on P-4m2 AlInAs₂(100) [zincblende (110)]", "family": "junctions of semiconductors and insulators", "design": {"substrate": "AlInAs2", "film": "TiNiSn", "fit": 1}, "method": "One abrupt interface between two stoichiometric slabs in vacuum, at 0 K, with the film strained to the substrate. Indices are on the axes of each space group's standard setting. Each crystal was relaxed beforehand in r²SCAN+rVV10 in VASP. The learned potential PET-MAD ranked its faces and endings, and with D3 chose the arrangement, and but for magnetic metals and some other magnets set the film's thinning and inner displacements and each slab's far face, which DFT holds as they are. r²SCAN+rVV10 in our DFT code (PAW, 480 eV, dipole correction) relaxed up to 6 Å on each side of the interface, and the same atoms of each slab alone, for up to three pairs of endings. The values are those of the pair with the highest work of separation less the cost of its two cuts, which is the potential's less what the bare slabs gain in DFT. Band edges are those of the unstrained bulk crystals in HSE06, plus any spin–orbit shift from r²SCAN in VASP, lined up by the atoms' potentials in each slab's middle, and followed to the interface along any field there.", "check_against_measurements": {"summary": "The valence offsets were compared with published measurements on 103 pairs, whatever face was measured, and the conduction offsets on 40, many of them derived from measured gaps. They were 0.91 and 0.93 eV off (root mean square). Half of the valence offsets were within 0.38 eV, but 19 missed by over 1 eV, and the worst by 3.9 eV. Sorted afterwards, those with a face that is said to be made neutral by a partly filled plane, or with a warning of a field, did no better than predicting no change, and those with a gap of over 6 eV were about 1.2 eV off. The work and the dipole are unchecked. About a fifth of the library was added after this comparison: most of its magnets, ordered alloys and semimetals, every crystal of over 24 atoms, and those with Pr, Nd or a noble gas.", "properties": {"valence offset": {"bar": "missed, with a mean error in a change of 0.92 eV, against a bar of 0.35 and 1.76 for predicting no change", "least_change_taken_as_resolved": "0.95 eV"}, "conduction offset": {"bar": "missed, with a mean error in a change of 0.70 eV, against a bar of 0.35 and 1.42 for predicting no change", "least_change_taken_as_resolved": "0.95 eV"}}}, "known_limit": "Our DFT code often warns that a k-mesh, which is shifted off Γ, lacks the crystal's symmetry. For 107 bulk crystals with that warning, the HSE06 gaps were within 0.1 eV of VASP's. Its effect on the slabs is untested.", "warnings": ["Under this face, AlInAs₂'s ordered cell has planes with unlike shares of In and Al, where a random alloy's are alike. So its bare levels and the values belong to this ordering and ending, and needn't be the alloy's.", "AlInAs₂ is a small ordered cell, which stands for a crystal whose mixed atoms are usually disordered. Its gap and band edges may differ from a random one's by a few tenths of an eV.", "Nothing tests how far the two crystals would react in time, or whether this interface could be grown. Other faces, endings or oxygen contents can give very different values."], "substrate": {"formula": "AlInAs2", "space_group": "P-4m2", "lattice_lengths_A": [4.14, 4.14, 5.898], "face": "(100)", "cells_in_the_ending": 1, "outer_planes_before_relaxing": "AlAs, InAs at 2.1 Å", "on_the_relaxed_bare_face": "each element's outermost atom lies at a depth of 0.0 Å for As, 0.8 Å for Al and 2.2 Å for In", "hse06_gap_eV": 1.4, "r2scan_rvv10_gap_without_spin_orbit_coupling_eV": 1.22, "spin_orbit_coupling_included": true, "bare_ionisation_energy_eV": 5.45, "bare_electron_affinity_eV": 4.05}, "film": {"formula": "TiNiSn", "space_group": "F-43m", "lattice_lengths_A": [5.893, 5.893, 5.893], "face": "(110)", "cells_in_the_ending": 1, "outer_planes_before_relaxing": "TiNiSn, TiNiSn at 2.1 Å", "on_the_relaxed_bare_face": "each element's outermost atom lies at a depth of 0.0 Å for Sn, 0.3 Å for Ti and 0.3 Å for Ni", "note": "The lattice lengths are the unstrained crystal's, and the bare levels the strained film's.", "hse06_gap_eV": 0.6, "r2scan_rvv10_gap_without_spin_orbit_coupling_eV": 0.54, "spin_orbit_coupling_included": true, "bare_ionisation_energy_eV": 4.86, "bare_electron_affinity_eV": 4.26}, "fit": "1 cell of TiNiSn(110) on 1 of AlInAs₂(100), with [1-10] along [010], in 24.4 Å² and 57 atoms; the film is strained by +0.1% and −0.7% in the plane and +0.3% along its normal", "values": {"valence_offset_eV": 0.67, "conduction_offset_eV": -0.14, "work_of_separation_J_per_m2": 2.5, "shortest_distance_across_A": 2.35, "interface_dipole_eV": 0.07, "alignment": "between types I and II, as the two conduction edges are nearly level"}, "standard_errors": {}, "definitions": {"valence_offset_eV": "The film's valence edge less the substrate's.", "conduction_offset_eV": "The film's conduction edge less the substrate's.", "work_of_separation_J_per_m2": "The energy to part the interface into two relaxed slabs, with the film still strained.", "shortest_distance_across_A": "The shortest distance between an atom of the substrate and one of the film.", "interface_dipole_eV": "How far joining raises the film's levels against the substrate's, from where a common vacuum level puts them."}, "search": ["the learned potential PET-MAD, with D3's dispersion, relaxed 32 placings of 2 pairs of endings, and has a work of separation of 2.49 J/m² for this one", "AlInAs₂ ends, before relaxing and in one cell of its face, in AlAs, InAs at 2.1 Å", "TiNiSn ends, before relaxing and in one cell of its face, in TiNiSn, TiNiSn at 2.1 Å", "AlInAs₂'s indices are on its ordered cell's axes, and its (100) is the (110) face of its parent zincblende"], "other_endings": ["in the same DFT with AlInAs₂ ending in InAs, AlAs at 2.1 Å, which ranks 0.12 J/m² behind: valence offset +0.73 eV, conduction offset −0.07 eV, dipole +0.25 eV and work of separation 2.39 J/m², with a bare ionisation energy of 5.33 eV for AlInAs₂ and Ni–As nearest across (its joined cell's furthest atom, of As, moved 0.24 Å)"], "bonding": "shortest distance across 2.35 Å (Ni–As, the film's atom first); contacts within 1.17 times their covalent radii and 0.7 Å of both atoms' shortest: Ni–As 4.1 per nm² at 2.35 Å, Ti–Al 4.1 per nm² at 2.71 Å, Sn–Al 4.1 per nm² at 2.72 Å, Ti–As 8.2 per nm² at 2.85 Å", "structure": {"cell_A": [[4.14, 0.0, 0.0], [0.0, 5.898, 0.0], [0.0, 0.0, 60.48]], "symbols": "In As Al As In As Al As In As Al As In As Al As In As Al As In As Al As Ti Ni Sn Ti Ni Sn Ti Ni Sn Ti Ni Sn Ti Ni Sn Ti Ni Sn Ti Ni Sn Ti Ni Sn Ti Ni Sn Ti Ni Sn Ti Ni Sn", "substrate_atoms": 24, "positions_from_the_learned_potential_A": [[4.14, 5.46, 7.87], [2.07, 4.08, 7.21], [2.07, 2.95, 9.39], [0.0, 1.6, 9.46], [0.0, 5.88, 11.55], [2.07, 4.27, 11.52], [2.07, 2.95, 13.6], [0.0, 1.6, 13.6], [0.0, 0.0, 15.67], [2.07, 4.3, 15.67], [2.07, 2.95, 17.74], [0.0, 1.6, 17.74], [0.0, 0.0, 19.81], [2.07, 4.3, 19.81], [2.07, 2.95, 21.88], [0.0, 1.6, 21.88], [0.0, 0.0, 23.95], [2.07, 4.3, 23.95], [2.07, 2.92, 25.97], [4.14, 1.58, 26.06], [4.14, 0.03, 28.18], [2.07, 4.33, 28.0], [2.06, 3.05, 30.03], [4.13, 1.54, 30.35], [2.06, 1.59, 52.99], [4.13, 0.15, 52.99], [2.06, 4.56, 53.27], [4.14, 4.63, 51.07], [2.06, 3.16, 51.04], [4.13, 1.7, 51.0], [2.06, 1.69, 48.93], [4.14, 0.22, 48.94], [2.06, 4.63, 48.96], [4.13, 4.64, 46.87], [2.06, 3.17, 46.87], [4.13, 1.68, 46.87], [2.06, 1.69, 44.78], [4.13, 0.22, 44.78], [2.06, 4.63, 44.78], [4.13, 4.64, 42.69], [2.06, 3.17, 42.69], [4.13, 1.68, 42.69], [2.06, 1.69, 40.6], [4.13, 0.22, 40.6], [2.06, 4.63, 40.6], [4.13, 4.64, 38.51], [2.06, 3.17, 38.51], [4.13, 1.68, 38.51], [2.07, 1.68, 36.43], [4.13, 0.21, 36.44], [2.06, 4.63, 36.42], [4.13, 4.64, 34.31], [2.07, 3.16, 34.34], [4.14, 1.69, 34.38], [2.07, 1.63, 32.3], [4.13, 0.23, 32.3], [2.06, 4.61, 32.22]], "relaxed_positions_A": [[4.14, 5.46, 7.87], [2.07, 4.08, 7.21], [2.07, 2.95, 9.39], [0.0, 1.6, 9.46], [0.0, 5.88, 11.55], [2.07, 4.27, 11.52], [2.07, 2.95, 13.6], [0.0, 1.6, 13.6], [0.0, 0.0, 15.67], [2.07, 4.3, 15.67], [2.07, 2.95, 17.74], [0.0, 1.6, 17.74], [0.0, 0.0, 19.81], [2.07, 4.3, 19.81], [2.07, 2.95, 21.88], [0.0, 1.6, 21.88], [0.0, 0.0, 23.95], [2.07, 4.3, 23.95], [2.07, 2.92, 25.98], [4.14, 1.58, 26.06], [4.14, 0.04, 28.21], [2.07, 4.34, 27.98], [2.07, 3.07, 30.02], [4.14, 1.53, 30.38], [2.06, 1.57, 53.03], [4.13, 0.13, 53.03], [2.06, 4.53, 53.31], [4.14, 4.61, 51.11], [2.07, 3.13, 51.08], [4.13, 1.67, 51.04], [2.06, 1.67, 48.97], [4.14, 0.19, 48.98], [2.06, 4.61, 49.0], [4.13, 4.61, 46.91], [2.07, 3.14, 46.91], [4.13, 1.66, 46.91], [2.06, 1.66, 44.82], [4.14, 0.19, 44.82], [2.06, 4.61, 44.82], [4.13, 4.61, 42.73], [2.07, 3.14, 42.73], [4.13, 1.66, 42.73], [2.06, 1.66, 40.64], [4.14, 0.19, 40.64], [2.06, 4.61, 40.64], [4.13, 4.61, 38.55], [2.07, 3.14, 38.55], [4.13, 1.66, 38.55], [2.06, 1.66, 36.47], [4.13, 0.19, 36.47], [2.06, 4.6, 36.45], [4.13, 4.63, 34.35], [2.06, 3.14, 34.36], [4.13, 1.68, 34.41], [2.06, 1.65, 32.32], [4.13, 0.25, 32.35], [2.06, 4.62, 32.25]], "largest_force_eV_per_A": 0.011}, "run_times": ["structure search with the learned potential PET-MAD and D3 (57 atoms): 250 s on 16 vCPUs (Intel Xeon).", "r²SCAN+rVV10 potentials and edges of a bulk crystal in our DFT code, 2 runs (3 to 4 atoms): 4 to 7 s each on 16 vCPUs (AMD EPYC).", "HSE06 band edges of a bulk crystal in our DFT code, 2 runs (3 to 4 atoms): 7 to 9 s each on 16 vCPUs (AMD EPYC, Intel Xeon).", "r²SCAN+rVV10 relaxation of a slab in our DFT code, 5 runs (24 to 57 atoms): 31 to 371 s each on 16 vCPUs (AMD EPYC, Intel Xeon).", "r²SCAN+rVV10 single point of a slab in our DFT code, 5 runs (24 to 57 atoms): 16 to 179 s each on 16 vCPUs (AMD EPYC, Intel Xeon)."]}